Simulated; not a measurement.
{"series": "Wet etching by HF with H₃O⁺, with 3 further water molecules: Ge–SiH₃, with H or SiH₃ on the centre", "what_changes": "the number of SiH₃ groups on the centre", "about": "These values are gathered from the members' own records, and the series may have further members that aren't given here. A pair of members is compared in the methods that have both. The methods disagree on it if two put it in opposite orders, each by more than any stated margin, and it's otherwise too close to tell if one is within that margin. Signs are counted likewise. A percentage is null where the mean size is within the margin. Agreement between methods doesn't show that they're right.", "quantities": [{"quantity": "the free-energy barrier at 25 °C, in kJ/mol, as the largest rise from the separate reactants, their complex or an intermediate", "methods_and_checks": ["Each cluster is a free molecule, whose name gives the bond that breaks after a dash, or as atoms 1 and 2 of its SMILES, and one step's rate isn't a film's etch rate. The functionals' values are def2-TZVPD single points by PySCF 2.15.1, in SMD water unless another continuum is named, on B3LYP-D4's structures, which a learned potential proposed, and with B3LYP-D4's vibrations. Any CCSD(T) is Psi4 1.11's DLPNO, with MP2's correction to the basis limit and ωB97M-V's solvation. The separate reactants are the cluster alone, and the etchant with its waters, each at 1 mol/L but for water, which is pure. Every method's barrier is along the path whose top is the lowest found by ωB97M-V, though it may start from a minimum beside that path, and every method's highest free energy is on that same path, which needn't be the lowest by the other methods. These calculations missed their check against measurements. ωB97M-V's barriers are 13 kJ/mol (17%) off on average for molecules in water, and order 49 of 53 clearly different pairs rightly, but its differences are about as far off as the measured ones are large. Against films' etch rates it's 27 kJ/mol (30%) off for Si, Ge and their compounds, and 44 (54%) too low for metals' oxides. It orders only 24 of 35 clear pairs of films rightly, and wrongly makes nitride faster than silica in dilute HF, and Ge slower than Si in H₂O₂.", "The etchant's parts start together, and the cost of bringing them together from a dilute bath is left out."], "members": [{"member": "GeH₃–SiH₃", "note": "Direct. Its zero leaves out the coming together of HF and H₃O⁺ from a dilute bath, whose free energy is +21 kJ/mol by ωB97M-V at 1 mol/L, from three waters round each.", "ωB97M-V": 190.7, "PBE0-D3(BJ)": 186.5, "r²SCAN-D4": 182.5, "LC-ωPBE-D3(BJ)": 199.2, "CCSD(T)": 206.1, "ωB97M-V in C-PCM": 208.7}, {"member": "GeH₂(SiH₃)–SiH₃", "note": "Dissociative. Its zero leaves out the coming together of HF and H₃O⁺ from a dilute bath, whose free energy is +21 kJ/mol by ωB97M-V at 1 mol/L, from three waters round each.", "ωB97M-V": 187.1, "PBE0-D3(BJ)": 186.0, "r²SCAN-D4": 178.3, "LC-ωPBE-D3(BJ)": 190.8, "ωB97M-V in C-PCM": 190.4}, {"member": "GeH(SiH₃)₂–SiH₃", "note": "Dissociative. Its zero leaves out the coming together of HF and H₃O⁺ from a dilute bath, whose free energy is +21 kJ/mol by ωB97M-V at 1 mol/L, from three waters round each.", "ωB97M-V": 188.2, "PBE0-D3(BJ)": 187.2, "r²SCAN-D4": 180.4, "LC-ωPBE-D3(BJ)": 192.1, "ωB97M-V in C-PCM": 191.9}, {"member": "Ge(SiH₃)₃–SiH₃", "note": "Direct. Its zero leaves out the coming together of HF and H₃O⁺ from a dilute bath, whose free energy is +21 kJ/mol by ωB97M-V at 1 mol/L, from three waters round each. Its record lists a doubt.", "ωB97M-V": 198.6, "PBE0-D3(BJ)": 201.2, "r²SCAN-D4": 194.0, "LC-ωPBE-D3(BJ)": 205.0, "ωB97M-V in C-PCM": 197.1}], "agreement": {"margin": 4.0, "all methods": {"on_each_member's_sign": {"agree": 4, "disagree": 0}, "on_each_pair's_order": {"agree": 2, "disagree": 1, "too_close_to_tell": 3}}, "PBE0-D3(BJ) against ωB97M-V": {"on_each_member's_sign": {"agree": 4, "disagree": 0}, "on_each_pair's_order": {"agree": 3, "disagree": 0, "too_close_to_tell": 3}, "mean_difference": -0.925, "mean_absolute_difference_as_percent_of_the_mean_size": 1.2, "mean_absolute_difference_in_changes_between_members_as_percent_of_their_mean_size": 55.4}, "r²SCAN-D4 against ωB97M-V": {"on_each_member's_sign": {"agree": 4, "disagree": 0}, "on_each_pair's_order": {"agree": 3, "disagree": 0, "too_close_to_tell": 3}, "mean_difference": -7.35, "mean_absolute_difference_as_percent_of_the_mean_size": 3.8, "mean_absolute_difference_in_changes_between_members_as_percent_of_their_mean_size": 35.1}, "LC-ωPBE-D3(BJ) against ωB97M-V": {"on_each_member's_sign": {"agree": 4, "disagree": 0}, "on_each_pair's_order": {"agree": 3, "disagree": 0, "too_close_to_tell": 3}, "mean_difference": 5.63, "mean_absolute_difference_as_percent_of_the_mean_size": 2.9, "mean_absolute_difference_in_changes_between_members_as_percent_of_their_mean_size": 45.7}, "ωB97M-V in C-PCM against ωB97M-V": {"on_each_member's_sign": {"agree": 4, "disagree": 0}, "on_each_pair's_order": {"agree": 2, "disagree": 1, "too_close_to_tell": 3}, "mean_difference": 5.88, "mean_absolute_difference_as_percent_of_the_mean_size": 3.5, "mean_absolute_difference_in_changes_between_members_as_percent_of_their_mean_size": 159.2}}}, {"quantity": "the path's highest free energy above the separate reactants at 25 °C, in kJ/mol", "methods_and_checks": ["Each cluster is a free molecule, whose name gives the bond that breaks after a dash, or as atoms 1 and 2 of its SMILES, and one step's rate isn't a film's etch rate. The functionals' values are def2-TZVPD single points by PySCF 2.15.1, in SMD water unless another continuum is named, on B3LYP-D4's structures, which a learned potential proposed, and with B3LYP-D4's vibrations. Any CCSD(T) is Psi4 1.11's DLPNO, with MP2's correction to the basis limit and ωB97M-V's solvation. The separate reactants are the cluster alone, and the etchant with its waters, each at 1 mol/L but for water, which is pure. Every method's barrier is along the path whose top is the lowest found by ωB97M-V, though it may start from a minimum beside that path, and every method's highest free energy is on that same path, which needn't be the lowest by the other methods. These calculations missed their check against measurements. ωB97M-V's barriers are 13 kJ/mol (17%) off on average for molecules in water, and order 49 of 53 clearly different pairs rightly, but its differences are about as far off as the measured ones are large. Against films' etch rates it's 27 kJ/mol (30%) off for Si, Ge and their compounds, and 44 (54%) too low for metals' oxides. It orders only 24 of 35 clear pairs of films rightly, and wrongly makes nitride faster than silica in dilute HF, and Ge slower than Si in H₂O₂.", "The etchant's parts start together, and the cost of bringing them together from a dilute bath is left out."], "members": [{"member": "GeH₃–SiH₃", "ωB97M-V": 190.7, "PBE0-D3(BJ)": 186.5, "r²SCAN-D4": 182.5, "LC-ωPBE-D3(BJ)": 199.2, "CCSD(T)": 206.1, "ωB97M-V in C-PCM": 208.7}, {"member": "GeH₂(SiH₃)–SiH₃", "ωB97M-V": 187.1, "PBE0-D3(BJ)": 186.0, "r²SCAN-D4": 178.3, "LC-ωPBE-D3(BJ)": 190.8, "ωB97M-V in C-PCM": 190.4}, {"member": "GeH(SiH₃)₂–SiH₃", "ωB97M-V": 188.2, "PBE0-D3(BJ)": 187.2, "r²SCAN-D4": 180.4, "LC-ωPBE-D3(BJ)": 192.1, "ωB97M-V in C-PCM": 191.9}, {"member": "Ge(SiH₃)₃–SiH₃", "ωB97M-V": 198.6, "PBE0-D3(BJ)": 201.2, "r²SCAN-D4": 194.0, "LC-ωPBE-D3(BJ)": 205.0, "ωB97M-V in C-PCM": 197.1}], "agreement": {"margin": 4.0, "all methods": {"on_each_member's_sign": {"agree": 4, "disagree": 0}, "on_each_pair's_order": {"agree": 2, "disagree": 1, "too_close_to_tell": 3}}, "PBE0-D3(BJ) against ωB97M-V": {"on_each_member's_sign": {"agree": 4, "disagree": 0}, "on_each_pair's_order": {"agree": 3, "disagree": 0, "too_close_to_tell": 3}, "mean_difference": -0.925, "mean_absolute_difference_as_percent_of_the_mean_size": 1.2, "mean_absolute_difference_in_changes_between_members_as_percent_of_their_mean_size": 55.4}, "r²SCAN-D4 against ωB97M-V": {"on_each_member's_sign": {"agree": 4, "disagree": 0}, "on_each_pair's_order": {"agree": 3, "disagree": 0, "too_close_to_tell": 3}, "mean_difference": -7.35, "mean_absolute_difference_as_percent_of_the_mean_size": 3.8, "mean_absolute_difference_in_changes_between_members_as_percent_of_their_mean_size": 35.1}, "LC-ωPBE-D3(BJ) against ωB97M-V": {"on_each_member's_sign": {"agree": 4, "disagree": 0}, "on_each_pair's_order": {"agree": 3, "disagree": 0, "too_close_to_tell": 3}, "mean_difference": 5.63, "mean_absolute_difference_as_percent_of_the_mean_size": 2.9, "mean_absolute_difference_in_changes_between_members_as_percent_of_their_mean_size": 45.7}, "ωB97M-V in C-PCM against ωB97M-V": {"on_each_member's_sign": {"agree": 4, "disagree": 0}, "on_each_pair's_order": {"agree": 2, "disagree": 1, "too_close_to_tell": 3}, "mean_difference": 5.88, "mean_absolute_difference_as_percent_of_the_mean_size": 3.5, "mean_absolute_difference_in_changes_between_members_as_percent_of_their_mean_size": 159.2}}}]}